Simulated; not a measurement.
{"formula": "Sn2Se3", "space_group": "Pnma", "property": "orbital make-up of the electronic states", "method": {"name": "r²SCAN+rVV10, with Löwdin's projections of the states", "program": "our DFT code", "known_error": "In our tests on 61 crystals, our DFT code and VASP agreed within 0.05 eV on a centre and 1 point on a share nine times in ten, but another choice of orbitals often changes a share by 10 to 60% of itself, and typically moves a centre by 0.1 eV, or by 0.3 for an early metal's d and 0.7 for a metal's p."}, "notes": ["Our DFT code projects the states on free atoms' orbitals, made orthogonal by Löwdin's method, and our own script averages over energy, so counts and shares are approximate.", "A shell's centre is the mean energy of the middle 80% of its filled states, over all its element's atoms, and its marks are the means around their 10% and 90% points. Its count includes its share of the bonds, so a formally empty shell has one too.", "Energies are from the valence-band top, and states are counted down to −17 eV. A shell may have gaps between its marks, so its centre is a mean and needn't be a level. Weight in a distant band can pull a mark far out, and the centre too.", "The shares of the highest filled and the lowest empty state are means over any states that are degenerate with them. Those within 0.3 eV can differ, since a flatter band nearby can outweigh that state.", "The rest of the states lies in shells that aren't named, such as most elements' outer s, or in no orbital, as between the atoms.", "These states are calculated without spin–orbit coupling, which would split Se 4p and Sn 5p."], "caution": "The crystal's structure or ground state is in some doubt; see the notes after the results.", "structure": {"cell": {"a": 9.372, "b": 3.929, "c": 14.643}, "sites": [["Sn", "4c", 0.0229, 0.25, 0.1655], ["Sn", "4c", 0.1624, 0.25, 0.5522], ["Se", "4c", 0.0212, 0.25, 0.3904], ["Se", "4c", 0.1608, 0.25, 0.9925], ["Se", "4c", 0.2848, 0.25, 0.7154]], "relaxed_in": "r²SCAN+rVV10", "starting_structure": "a guess, made by putting other elements into another crystal's structure, and relaxing or resizing it with learned potentials"}, "values": {"filled_shells": {"Sn 5s": {"electrons_per_atom": 1.6, "centre_eV": -6.58, "lower_mark_eV": -11.0, "upper_mark_eV": -1.5}, "Sn 5p": {"electrons_per_atom": 1.9, "centre_eV": null, "lower_mark_eV": null, "upper_mark_eV": -1.5}, "Se 4p": {"electrons_per_atom": 4.5, "centre_eV": -2.74, "lower_mark_eV": -6.1, "upper_mark_eV": -1.0}}, "shares_within_0.3_eV_of_the_valence_band_top_percent": {"Se 4p": 63, "Sn 5s": 23, "Sn 5p": 12, "the rest": 3}, "shares_within_0.3_eV_of_the_conduction_band_bottom_percent": {"Se 4p": 53, "Sn 5s": 32, "Sn 5p": 9, "the rest": 6}, "shares_of_the_highest_filled_state_percent": {"Se 4p": 65, "Sn 5s": 22, "Sn 5p": 11, "the rest": 2}, "shares_of_the_lowest_empty_state_percent": {"Se 4p": 54, "Sn 5s": 33, "Sn 5p": 7, "the rest": 5}}, "ground_state": {"method": "r²SCAN+rVV10", "program": "our DFT code", "energy_above_hull_meV_per_atom": 6, "magnetic_order": "none"}, "notes_on_the_results": {"notes": ["Part of Sn 5p lies far down, among the s bands, which pull its lower mark down to −13.3 eV, and can pull its centre too, which comes out at −4.78 eV, so neither is given as a value.", "The remaining notes are on the crystal's structure and ground state.", "In r²SCAN+rVV10, a gap as narrow as this crystal's is often half the real one, or less."]}, "run_times": {"this_property": ["Our DFT code, r²SCAN+rVV10 single point with density of states (20 atoms, 72 k-points, 336-point k-mesh for the density of states): 76 s on 16 vCPUs (AMD EPYC)."]}}